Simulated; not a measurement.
{"formula": "K3CmSb2O6", "space_group": "P-3m1", "property": "orbital make-up of the electronic states", "method": {"name": "r²SCAN, with Löwdin's projections of the states", "program": "our DFT code", "known_error": "In our tests on 61 crystals, our DFT code and VASP agreed within 0.05 eV on a centre and 1 point on a share nine times in ten, but another choice of orbitals often changes a share by 10 to 60% of itself, and typically moves a centre by 0.1 eV, or by 0.3 for an early metal's d and 0.7 for a metal's p."}, "notes": ["Our DFT code projects the states on free atoms' orbitals, made orthogonal by Löwdin's method, and our own script averages over energy, so counts and shares are approximate.", "A shell's centre is the mean energy of the middle 80% of its filled states, over all its element's atoms, and its marks are the means around their 10% and 90% points. Its count includes its share of the bonds, so a formally empty shell has one too.", "What a shell has below the lowest energy that is counted, as in the 2s bands of N, O and F, is left out, so its count can be short.", "Energies are from the valence-band top, and states are counted down to −12 eV, or −17 for K 3p and Sb 5s. A shell may have gaps between its marks, so its centre is a mean and needn't be a level. Weight in a distant band can pull a mark far out, and the centre too.", "In reality the 5f states of Cm are much changed by spin–orbit coupling and by correlation, which are left out, so their figures are only a rough guide.", "The shares of the highest filled and the lowest empty state are means over any states that are degenerate with them. Those within 0.3 eV can differ, since a flatter band nearby can outweigh that state.", "The rest of the states lies in shells that aren't named, such as most elements' outer s, or in no orbital, as between the atoms. Most metals' empty p shells aren't projected on, so their neighbours' counts and shares take in part of that weight.", "The d shell of Cm is wide enough to take in part of the neighbours' states, so its weight in the filled states can be too high.", "These states are calculated without spin–orbit coupling, which would split Sb 5p.", "The remaining notes are on the crystal's structure and ground state.", "Nearly all the compounds of Cm from which the hull is built are copies of like elements' compounds, so a missing competing phase is likelier than usual.", "The gap in r²SCAN is typically 20 to 30% too narrow, by our tests.", "With spin–orbit coupling a gap in r²SCAN is usually too narrow, so it needn't be nearer the real one than the gap without.", "r²SCAN can choose the wrong magnetic order, or give one to a crystal that really has none."], "values": {"filled_shells": {"K 3p": {"electrons_per_atom": 6.0, "centre_eV": -13.08, "lower_mark_eV": -13.2, "upper_mark_eV": -13.0}, "Cm 6d": {"electrons_per_atom": 1.3, "centre_eV": -3.15, "lower_mark_eV": -5.1, "upper_mark_eV": -1.7}, "Cm 5f": {"electrons_per_atom": 7.1, "centre_eV": -0.87, "lower_mark_eV": -2.4, "upper_mark_eV": -0.2}, "Sb 5s": {"electrons_per_atom": 1.3, "centre_eV": -6.88, "lower_mark_eV": -8.2, "upper_mark_eV": -1.3}, "Sb 5p": {"electrons_per_atom": 1.8, "centre_eV": -3.57, "lower_mark_eV": -4.7, "upper_mark_eV": -1.1}, "O 2p": {"electrons_per_atom": 5.0, "centre_eV": -2.64, "lower_mark_eV": -5.0, "upper_mark_eV": -1.3}}, "shares_within_0.3_eV_of_the_valence_band_top_percent": {"Cm 5f": 61, "O 2p": 27, "Sb 5p": 6, "Sb 5s": 2, "the rest": 4}, "shares_within_0.3_eV_of_the_conduction_band_bottom_percent": {"Sb 5p": 45, "O 2p": 17, "Cm 5f": 3, "Cm 6d": 2, "the rest": 33}, "shares_of_the_highest_filled_state_percent": {"Cm 5f": 46, "O 2p": 33, "Sb 5p": 10, "Sb 5s": 6, "the rest": 5}, "shares_of_the_lowest_empty_state_percent": {"Sb 5p": 45, "O 2p": 15, "Cm 5f": 1, "Cm 6d": 1, "the rest": 38}}, "structure": {"cell": {"a": 6.138, "c": 7.139}, "sites": [["K", "1a", 0, 0, 0], ["K", "2d", "1/3", "2/3", 0.3576], ["Cm", "1b", 0, 0, 0.5], ["Sb", "2d", "1/3", "2/3", 0.8299], ["O", "6i", 0.1751, 0.8249, 0.6961]], "relaxed_in": "r²SCAN", "starting_structure": "a guess, made by putting other elements into another crystal's structure, with its cell estimated from like compounds, by learned potentials and a fit to DFT's volumes"}, "ground_state": {"method": "r²SCAN", "program": "our DFT code", "energy_above_hull_meV_per_atom": 0, "magnetic_order": "antiferromagnetic"}, "notes_on_the_results": {"notes": ["The highest energy at which K 3p holds most of the states is −12.92 eV, and the next band begins 4.40 eV above that."]}, "run_times": {"this_property": ["Our DFT code, r²SCAN single point with density of states (24 atoms, 48 k-points, 432-point k-mesh for the density of states, spin-polarised): 2.7 min on 16 vCPUs (Intel Xeon)."]}}